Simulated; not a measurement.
{"series": "Wet etching by water, helped by H₂PO₄⁻, with 3 further water molecules: SiF–NHSiH₃, with F or NHSiH₃ on the centre", "what_changes": "the number of NHSiH₃ groups on the centre", "about": "These values are gathered from the members' own records, and the series may have further members that aren't given here. A pair of members is compared in the methods that have both. The methods disagree on it if two put it in opposite orders, each by more than any stated margin, and it's otherwise too close to tell if one is within that margin. Signs are counted likewise. A percentage is null where the mean size is within the margin. Agreement between methods doesn't show that they're right.", "quantities": [{"quantity": "the free-energy barrier at 25 °C, in kJ/mol, as the largest rise from the separate reactants, their complex or an intermediate", "methods_and_checks": ["Each cluster is a free molecule, whose name gives the bond that breaks after a dash, or as atoms 1 and 2 of its SMILES, and one step's rate isn't a film's etch rate. The functionals' values are def2-TZVPD single points by PySCF 2.15.1, in SMD water unless another continuum is named, on B3LYP-D4's structures, which a learned potential proposed, and with B3LYP-D4's vibrations. Any CCSD(T) is Psi4 1.11's DLPNO, with MP2's correction to the basis limit and ωB97M-V's solvation. The separate reactants are the cluster alone, and the etchant with its waters, each at 1 mol/L but for water, which is pure. Every method's barrier is along the path whose top is the lowest found by ωB97M-V, though it may start from a minimum beside that path, and every method's highest free energy is on that same path, which needn't be the lowest by the other methods. These calculations missed their check against measurements. ωB97M-V's barriers are 13 kJ/mol (17%) off on average for molecules in water, and order 49 of 53 clearly different pairs rightly, but its differences are about as far off as the measured ones are large. Against films' etch rates it's 27 kJ/mol (30%) off for Si, Ge and their compounds, and 44 (54%) too low for metals' oxides. It orders only 24 of 35 clear pairs of films rightly, and wrongly makes nitride faster than silica in dilute HF, and Ge slower than Si in H₂O₂.", "Water's own path also runs in such a bath, so a barrier above water's doesn't mean that this etchant slows the step."], "members": [{"member": "SiF₃–NHSiH₃", "note": "Associative.", "PBE0-D3(BJ)": 43.5, "r²SCAN-D4": 44.6, "LC-ωPBE-D3(BJ)": 51.1, "ωB97M-V in C-PCM": 47.2}, {"member": "Si(NHSiH₃)₂F–NHSiH₃", "note": "Associative.", "ωB97M-V": 47.2, "PBE0-D3(BJ)": 43.4, "r²SCAN-D4": 40.0, "LC-ωPBE-D3(BJ)": 43.1, "ωB97M-V in C-PCM": 52.8}]}, {"quantity": "the path's highest free energy above the separate reactants at 25 °C, in kJ/mol", "methods_and_checks": ["Each cluster is a free molecule, whose name gives the bond that breaks after a dash, or as atoms 1 and 2 of its SMILES, and one step's rate isn't a film's etch rate. The functionals' values are def2-TZVPD single points by PySCF 2.15.1, in SMD water unless another continuum is named, on B3LYP-D4's structures, which a learned potential proposed, and with B3LYP-D4's vibrations. Any CCSD(T) is Psi4 1.11's DLPNO, with MP2's correction to the basis limit and ωB97M-V's solvation. The separate reactants are the cluster alone, and the etchant with its waters, each at 1 mol/L but for water, which is pure. Every method's barrier is along the path whose top is the lowest found by ωB97M-V, though it may start from a minimum beside that path, and every method's highest free energy is on that same path, which needn't be the lowest by the other methods. These calculations missed their check against measurements. ωB97M-V's barriers are 13 kJ/mol (17%) off on average for molecules in water, and order 49 of 53 clearly different pairs rightly, but its differences are about as far off as the measured ones are large. Against films' etch rates it's 27 kJ/mol (30%) off for Si, Ge and their compounds, and 44 (54%) too low for metals' oxides. It orders only 24 of 35 clear pairs of films rightly, and wrongly makes nitride faster than silica in dilute HF, and Ge slower than Si in H₂O₂.", "Water's own path also runs in such a bath, so a barrier above water's doesn't mean that this etchant slows the step."], "members": [{"member": "SiF₃–NHSiH₃", "ωB97M-V": 24.4, "PBE0-D3(BJ)": 21.5, "r²SCAN-D4": 14.2, "LC-ωPBE-D3(BJ)": 18.5, "ωB97M-V in C-PCM": 26.4}, {"member": "Si(NHSiH₃)₂F–NHSiH₃", "ωB97M-V": 47.2, "PBE0-D3(BJ)": 43.4, "r²SCAN-D4": 40.0, "LC-ωPBE-D3(BJ)": 43.1, "ωB97M-V in C-PCM": 52.8}], "agreement": {"margin": 4.0, "all methods": {"on_each_member's_sign": {"agree": 2, "disagree": 0}, "on_each_pair's_order": {"agree": 1, "disagree": 0}}, "PBE0-D3(BJ) against ωB97M-V": {"on_each_member's_sign": {"agree": 2, "disagree": 0}, "on_each_pair's_order": {"agree": 1, "disagree": 0}, "mean_difference": -3.35, "mean_absolute_difference_as_percent_of_the_mean_size": 9.4, "mean_absolute_difference_in_changes_between_members_as_percent_of_their_mean_size": 3.9}, "r²SCAN-D4 against ωB97M-V": {"on_each_member's_sign": {"agree": 2, "disagree": 0}, "on_each_pair's_order": {"agree": 1, "disagree": 0}, "mean_difference": -8.7, "mean_absolute_difference_as_percent_of_the_mean_size": 24.3, "mean_absolute_difference_in_changes_between_members_as_percent_of_their_mean_size": 13.2}, "LC-ωPBE-D3(BJ) against ωB97M-V": {"on_each_member's_sign": {"agree": 2, "disagree": 0}, "on_each_pair's_order": {"agree": 1, "disagree": 0}, "mean_difference": -5.0, "mean_absolute_difference_as_percent_of_the_mean_size": 14.0, "mean_absolute_difference_in_changes_between_members_as_percent_of_their_mean_size": 7.9}, "ωB97M-V in C-PCM against ωB97M-V": {"on_each_member's_sign": {"agree": 2, "disagree": 0}, "on_each_pair's_order": {"agree": 1, "disagree": 0}, "mean_difference": 3.8, "mean_absolute_difference_as_percent_of_the_mean_size": 10.6, "mean_absolute_difference_in_changes_between_members_as_percent_of_their_mean_size": 15.8}}}]}